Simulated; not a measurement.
{"series": "Adsorption of SiMe3(NHSiMe3) on rutile TiO₂(110)", "what_changes": "how the surface is ended", "about": "These values are gathered from the members' own records, and the series may have further members that aren't given here. A pair of members is compared in the methods that have both. The methods disagree on it if two put it in opposite orders, each by more than any stated margin, and it's otherwise too close to tell if one is within that margin. Signs are counted likewise. A percentage is null where the mean size is within the margin. Agreement between methods doesn't show that they're right.", "quantities": [{"quantity": "adsorption energy, in eV", "methods_and_checks": ["Plane-wave PAW DFT, with one adsorbate in a periodic slab's cell. A learned potential proposed the poses, r²SCAN+rVV10 relaxed the best, and the other functionals took its lowest structure, which they relaxed again on metals and left as it was elsewhere, so another form may be lower in them. Each value is for the lowest structure found in which the adsorbate stays whole, counted from the clean slab and the free adsorbate, and is negative for binding. A member that reacted in every start, or in effect in its lowest structure, is missing. Reactions weren't searched for and no barrier was calculated, so a member with no remark on a lower product may be only metastable too. Members can also differ in their cell, as each one's coverage shows, and unlike surfaces in their slab's thickness and in how fully they're ended."], "members": [{"member": "bare rutile TiO₂(110)", "note": "0.9 per nm²; N bonded to the surface's Ti at 2.62 Å, hydrogen-bonded; its class is unchecked against measurements", "r²SCAN+rVV10": -1.39, "rev-vdW-DF2": -1.09, "RPBE-D3": -1.37, "HSE06-D3": -1.69, "ωB97M-V": -1.51}, {"member": "chlorinated rutile TiO₂(110), with 2.6 terminal Cl and 2.6 bridging Cl per nm²", "note": "0.9 per nm²; C partly bonded to the surface's Ti at 2.81 Å; its class is unchecked against measurements", "r²SCAN+rVV10": -0.9, "rev-vdW-DF2": -0.76, "RPBE-D3": -0.92, "HSE06-D3": -1.12, "ωB97M-V": -0.98}, {"member": "fluorinated rutile TiO₂(110), with 5.2 terminal F and 5.2 bridging F per nm²", "note": "0.9 per nm²; no bond to the surface; counted from a metastable form of the clean slab; the search also met a lower product of a reaction, at -2.27 eV in r²SCAN+rVV10; that product may have a partly filled band, so its energy may depend more than usual on the coverage; its class is unchecked against measurements; its own record has a doubt", "r²SCAN+rVV10": -0.75, "rev-vdW-DF2": -0.71, "RPBE-D3": -0.84, "HSE06-D3": -0.7}], "agreement": {"margin": 0.05, "all methods": {"on_each_member's_sign": {"agree": 3, "disagree": 0}, "on_each_pair's_order": {"agree": 2, "disagree": 0, "too_close_to_tell": 1}}, "rev-vdW-DF2 against r²SCAN+rVV10": {"on_each_member's_sign": {"agree": 3, "disagree": 0}, "on_each_pair's_order": {"agree": 2, "disagree": 0, "too_close_to_tell": 1}, "mean_difference": 0.16, "mean_absolute_difference_as_percent_of_the_mean_size": 15.8, "mean_absolute_difference_in_changes_between_members_as_percent_of_their_mean_size": 40.6}, "RPBE-D3 against r²SCAN+rVV10": {"on_each_member's_sign": {"agree": 3, "disagree": 0}, "on_each_pair's_order": {"agree": 3, "disagree": 0}, "mean_difference": -0.03, "mean_absolute_difference_as_percent_of_the_mean_size": 4.3, "mean_absolute_difference_in_changes_between_members_as_percent_of_their_mean_size": 17.2}, "HSE06-D3 against r²SCAN+rVV10": {"on_each_member's_sign": {"agree": 3, "disagree": 0}, "on_each_pair's_order": {"agree": 3, "disagree": 0}, "mean_difference": -0.157, "mean_absolute_difference_as_percent_of_the_mean_size": 18.8, "mean_absolute_difference_in_changes_between_members_as_percent_of_their_mean_size": 54.7}, "ωB97M-V against r²SCAN+rVV10": {"on_each_member's_sign": {"agree": 2, "disagree": 0}, "on_each_pair's_order": {"agree": 1, "disagree": 0}, "mean_difference": -0.1, "mean_absolute_difference_as_percent_of_the_mean_size": 8.7, "mean_absolute_difference_in_changes_between_members_as_percent_of_their_mean_size": 8.2}}}]}